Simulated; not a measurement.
{"reaction": "Ni(CO)3 + CH3OH → NiH(CH3O)(CO)3", "what": "Oxidative addition in the gas: the metal inserts into the O–H bond of CH3OH.", "about": "One reaction of two uncharged molecules in the gas. The first is a precursor for atomic layer or chemical vapour deposition, a fragment of one or the product of its earlier exchanges, and the other a co-reactant, etchant, by-product or radical that it may meet. Such reactions run where doses overlap, and are only analogues of those on a surface. The reaction was listed by rule, so the same pair may react faster in another way, and its molecules may never have been made. Each is taken as a monomer, though some, such as BH3 and many of Al's, dimerise. Formulas show which atoms are joined, and no multiple bonds.", "method": {"program": "PySCF 2.15.1, in Gaussian basis sets with density fitting. Elements beyond Kr have scalar-relativistic core potentials, and lighter ones no relativity.", "search": "The learned potential OrbMol-v2 searched each molecule's shapes, conformers and spins. It sought the path from random guesses with the bonds half made, and by drawing the free molecules together, and followed each saddle down on both sides. Isomers of one complex are taken to interconvert freely.", "structures": "The lowest few forms of each molecule and the lowest path's saddles were relaxed in ωB97X-D3(BJ), in def2-TZVP with def2-SVP on C and H. So were that path's intermediates, and the reactants' complex and the deepest one where the potential binds them by over 34 kJ/mol, in one whole spin. That functional also gave the harmonic vibrations (by finite differences), the dipoles, the Mayer bond orders and the Hirshfeld charges, whose free atoms are spherical, spin-restricted Hartree–Fock ones.", "energies": "Single points on those structures in def2-TZVPD, with no counterpoise correction. ωB97M-V is the main method, and each molecule has the spin that is lowest in it. Open shells are unrestricted, and so is a singlet saddle, pair's complex or molecule with a partly filled d shell, where ωB97X-D3(BJ) finds that lower. Those states were tested for stability only in that functional, from which the others start. The d⁰ molecules of Cr, Ru and Os were tested too, unless a doubt says otherwise, but are taken as open shells only where all four functionals prefer that by 8 kJ/mol or more, since exact exchange favours it. Other singlet molecules are restricted and untested. r²SCAN has no exact exchange, and usually puts barriers too low. Spin–orbit coupling is left out, but for the levels of free O, OH and halogen atoms, which are from separate first-order PBE0 runs in our DFT code.", "CCSD(T)": "On restricted Hartree–Fock orbitals with a frozen core, in def2-TZVPP, plus MP2's change on going to def2-QZVPP. It isn't extrapolated to a complete basis. Transition metals' outer s and p shells, and the d shells of Ga to Br and In to I, are correlated in these valence bases with no counterpoise correction, which overbinds their saddles and complexes (by up to 26 kJ/mol, or 39%, in a few tests in MP2).", "thermal_terms": "Ideal gases at 1 bar, of rigid rotors with unscaled harmonic vibrations, each in one conformer. The entropy of modes under about 100 cm⁻¹ is damped by Grimme's formula. All the methods share these terms.", "rates": "Transition-state theory from the free reactants over each saddle, with Eckart's tunnelling. That is in series with their meeting, as hard spheres 5 Å across, and with the products' parting, by detailed balance with such a meeting (or for a single product, with its falling apart at kT/h). They're forward rates, in the limit of high pressure, with any complex in a steady state. An error of 10 kJ/mol changes one eightfold at 300 °C. The shared entropies' error can be tenfold too, and isn't in the spread."}, "known_errors": ["Against measurements on small molecules, ωB97M-V missed three of our five marks. Its reaction enthalpies are off by 7 kJ/mol on average (8%) in 27 cases with no transition metal, which passed, and by 20 (24%) in 14 with one, which missed. Its 16 rates of abstraction are off threefold on average, which passed. Its 12 other rates are off twentyfold, and their changes between like cases by 106%, which missed. The worst are its only two of transition metals: Ti(NMe2)4 with NH3 is ten million times too slow, for no known reason, and Fe(CO)4 with H2, which changes spin, 20,000 times too fast. Its 20 activation energies are off by 7 kJ/mol (42%), which missed. In that order CCSD(T), which lacks that Ti case, is off by 6%, 16%, elevenfold, eightfold and 21%. Four more cases have no calculated rate. Nearly all the rates are of silanes and germanes, and none is of Mo, W, Ru, Rh or Ir, nor of an exchange between centres, a silylation, an addition to an oxo or a transfer of O.", "In 47 random cases with a rate, most of them small, a separate search from other random starts gave one over ten times higher in 1 (2%), by 300,000 times, and over ten times lower in 2.", "DFT refines only the potential's lowest saddle for a stage, unless that fails. "], "molecules": {"Ni(CO)3": {"spin": "singlet", "charges_e": ["Ni -0.04"], "dipole_D": 0.0, "symmetry_number": 6}, "CH3OH": {"spin": "singlet", "reacting_bonds": ["O–H 0.96 Å, order 0.98"], "charges_e": ["O -0.26"], "dipole_D": 1.78, "symmetry_number": 1}, "NiH(CH3O)(CO)3": {"spin": "singlet", "reacting_bonds": ["Ni–O 1.87 Å, order 0.77", "Ni–H 1.46 Å, order 0.79"], "charges_e": ["Ni +0.05"], "dipole_D": 2.36, "symmetry_number": 1}}, "the_parted_bond_in_the_product": "O–H 3.33 Å, order 0.06", "reaction_enthalpy_at_298_K_kJ_mol": {"ωB97M-V": 118.7, "PW6B95-D3(BJ)": 132.2, "PBE0-D3(BJ)": 132.7, "r²SCAN-D4": 111.4, "CCSD(T)": 104.1, "range": "28.6 kJ/mol, 24% of their mean size", "signs": "agree"}, "of_which_zero_point_kJ_mol": -5.7, "reaction_entropy_at_298_K_J_mol_K": -148.4, "ωB97M-V_reaction_free_energy_at_1_bar_kJ_mol": {"100 °C": 174.8, "200 °C": 190.5, "300 °C": 206.1, "400 °C": 221.5}, "paths": [{"whole_spin": "singlet", "tries": 304, "path": "The lowest found. A lower one may exist.", "another_search": "Those tries were in two searches, of which the other found no path.", "stages": [{"saddle_between": "the reactants' complex and the product, by descents in DFT", "imaginary_mode_cm-1": "540i", "enthalpy_over_the_free_reactants_at_298_K_kJ_mol": {"ωB97M-V": 171.2, "PW6B95-D3(BJ)": 180.8, "PBE0-D3(BJ)": 176.4, "r²SCAN-D4": 145.4, "CCSD(T)": 145.2, "range": "35.6 kJ/mol, 22% of their mean size", "signs": "agree"}, "of_which_zero_point_kJ_mol": -9.3, "entropy_at_298_K_J_mol_K": -144.2, "parting": ["O–H 1.81 Å, order 0.16"], "forming": ["Ni–O 1.92 Å, order 0.64", "Ni–H 1.42 Å, order 0.69"], "charge_on_the_first_reactants_atoms_e": 0.25, "structure_Å": "Ni 0.00 0.00 0.00; C -0.13 -1.70 -0.73; O -0.18 -2.71 -1.25; C 0.42 -0.30 1.82; O 0.79 -0.41 2.88; C -1.55 1.01 0.03; O -2.48 1.66 -0.02; C 1.67 2.24 -0.08; H 1.47 2.44 1.00; H 2.66 2.66 -0.32; H 0.92 2.83 -0.65; O 1.66 0.88 -0.40; H 0.17 0.46 -1.33"}], "lowest_complexes_found": [{"what": "the reactants' complex", "enthalpy_over_the_free_reactants_at_298_K_kJ_mol": {"ωB97M-V": -24.3, "PW6B95-D3(BJ)": -19.4, "PBE0-D3(BJ)": -25.4, "r²SCAN-D4": -43.5, "range": "24.1 kJ/mol, 86% of their mean size", "signs": "agree"}, "entropy_at_298_K_J_mol_K": -132.1, "parting": ["O–H 0.96 Å, order 0.97"], "forming": ["Ni–O 2.22 Å, order 0.17", "Ni–H 2.68 Å, order 0.00"], "charge_on_the_first_reactants_atoms_e": -0.17}]}], "rates": {"°C": [100, 200, 300, 400], "log10_rate_constant_cm3_per_molecule_and_s": {"ωB97M-V": [-37.9, -32.7, -29.3, -26.9], "PW6B95-D3(BJ)": [-39.2, -33.8, -30.2, -27.7], "PBE0-D3(BJ)": [-38.6, -33.3, -29.8, -27.3], "r²SCAN-D4": [-34.3, -29.9, -27.0, -24.9], "CCSD(T)": [-34.3, -29.9, -27.0, -24.9], "range": [4.9, 3.9, 3.2, 2.8]}, "ωB97M-V_log10_chance_per_collision": [-28.5, -23.4, -20.1, -17.7], "ωB97M-V_limited_at_300_°C_by": "a saddle", "ωB97M-V_tunnelling_factor_at_the_highest_saddle": [1.2, 1.1, 1.1, 1.1]}, "doubts": ["A single product has to lose its energy in collisions, so at a reactor's low pressure the rate can be far lower, or the product may fall apart in another way.", "Some of these results are doubtful; see the notes after them."], "notes_on_the_results": {"doubts": ["CCSD(T) is unsure for NiH(CH3O)(CO)3, whose T1 diagnostic is 0.049.", "CCSD(T) is unsure for the singlet saddle, whose T1 diagnostic is 0.053.", "Only one of the two searches found the lowest saddle, and it found no other near it. So this pair's saddles are easily missed, and a far lower one may exist.", "The product's values are for its lowest isomer, whose new ligands are 178° apart. The path may end in a higher isomer that has them side by side, and no way between the two was sought."]}, "run_times": ["search over shapes, conformers and spins, with the learned potential OrbMol-v2, 3 runs (6 to 13 atoms): 12 to 65 s each on 4 vCPUs (AMD EPYC).", "ωB97X-D3(BJ) relaxations and vibrations, and single points in four functionals, in PySCF, 2 runs (7 to 13 atoms): 214 to 1,433 s each on 8 vCPUs (AMD EPYC, Intel Xeon).", "ωB97X-D3(BJ) relaxations and vibrations, and single points in four functionals, in PySCF (6 atoms): 31 s on 4 vCPUs (AMD EPYC).", "search for a reaction's path, with the learned potential OrbMol-v2, 3 runs (13 atoms): 335 to 410 s each on 16 vCPUs (AMD EPYC).", "ωB97X-D3(BJ) relaxation of a complex, its vibrations, and single points in four functionals, in PySCF, 2 runs (13 atoms): 742 to 1,106 s each on 8 vCPUs (AMD EPYC, Intel Xeon).", "ωB97X-D3(BJ) saddle search and vibrations, and single points in four functionals, in PySCF (13 atoms): 2,408 s on 8 vCPUs (Intel Xeon).", "CCSD(T) in a triple-zeta basis, and MP2 in that and a quadruple-zeta one, in PySCF, 2 runs (13 atoms): 2,707 to 2,966 s each on 32 vCPUs (AMD EPYC, Intel Xeon).", "CCSD(T) in a triple-zeta basis, and MP2 in that and a quadruple-zeta one, in PySCF (7 atoms): 718 s on 16 vCPUs (AMD EPYC).", "CCSD(T) in a triple-zeta basis, and MP2 in that and a quadruple-zeta one, in PySCF (6 atoms): 21 s on 4 vCPUs (AMD EPYC)."]}